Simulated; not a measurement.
{"formula": "BaCuIn2Sn", "space_group": "I4mm", "property": "orbital make-up of the electronic states", "method": {"name": "r²SCAN, with Löwdin's projections of the states", "program": "our DFT code", "known_error": "In our tests on 61 crystals, our DFT code and VASP agreed within 0.05 eV on a centre and 1 point on a share nine times in ten, but another choice of orbitals often changes a share by 10 to 60% of itself, and typically moves a centre by 0.1 eV, or by 0.3 for an early metal's d and 0.7 for a metal's p."}, "notes": ["Our DFT code projects the states on free atoms' orbitals, made orthogonal by Löwdin's method, and our own script averages over energy, so counts and shares are approximate.", "A shell's centre is the mean energy of the middle 80% of its filled states, over all its element's atoms, and its marks are the means around their 10% and 90% points. Its count includes its share of the bonds, so a formally empty shell has one too.", "Energies are from the Fermi level, and states are counted down to −12 eV, or −17 for Ba 5p, In 5s, In 5p, Sn 5s and Sn 5p. A shell may have gaps between its marks, so its centre is a mean and needn't be a level. Weight in a distant band can pull a mark far out, and the centre too.", "Densities of states are of both spins, and are converged to about 5%, except beside narrow peaks and in dips. Those at the Fermi level are averaged over about 0.1 eV, so beside a steep edge they take in its tail.", "The rest of the states lies in shells that aren't named, such as most elements' outer s, or in no orbital, as between the atoms. Most metals' empty p shells aren't projected on, so their neighbours' counts and shares take in part of that weight.", "The empty d shell of Ba is projected on for the shares, and not for the counts.", "The d shell of Ba is wide enough to take in part of the neighbours' states, so its weight at the Fermi level can be too high.", "These states are calculated without spin–orbit coupling, which would split Ba 5p, In 5p and Sn 5p."], "structure": {"cell": {"a": 4.736, "c": 11.811}, "sites": [["Ba", "2a", 0, 0, 0], ["Cu", "2a", 0, 0, 0.3738], ["In", "4b", 0, 0.5, 0.2627], ["Sn", "2a", 0, 0, 0.5976]], "relaxed_in": "r²SCAN", "starting_structure": "a guess, made by putting other elements into another crystal's structure, and relaxing or resizing it with learned potentials"}, "values": {"filled_shells": {"Ba 5p": {"electrons_per_atom": 6.0, "centre_eV": -13.77, "lower_mark_eV": -13.9, "upper_mark_eV": -13.2}, "Cu 3d": {"electrons_per_atom": 9.8, "centre_eV": -3.02, "lower_mark_eV": -3.4, "upper_mark_eV": -2.4}, "In 5s": {"electrons_per_atom": 1.3, "centre_eV": -5.23, "lower_mark_eV": -8.6, "upper_mark_eV": -1.3}, "In 5p": {"electrons_per_atom": 2.2, "centre_eV": -2.93, "lower_mark_eV": -7.9, "upper_mark_eV": -0.6}, "Sn 5s": {"electrons_per_atom": 1.5, "centre_eV": -7.21, "lower_mark_eV": -9.0, "upper_mark_eV": -3.4}, "Sn 5p": {"electrons_per_atom": 3.2, "centre_eV": -2.37, "lower_mark_eV": -6.3, "upper_mark_eV": -0.6}}, "states_at_the_fermi_level_per_eV_per_atom": 0.35, "mean_states_per_eV_per_atom_in_ranges_from_the_fermi_level": {"−1.5 to 0 eV": 0.49, "−0.3 to 0 eV": 0.36, "0 to 0.3 eV": 0.29, "0 to 1.5 eV": 0.34}, "shares_at_the_fermi_level_percent": {"In 5p": 33, "Sn 5p": 24, "Ba 5d": 20, "In 5s": 11, "Cu 3d": 5, "Sn 5s": 1, "the rest": 6}, "states_at_the_fermi_level_per_eV_per_atom_of_its_element": {"Ba 5d": 0.34, "Cu 3d": 0.091, "In 5s": 0.092, "In 5p": 0.29, "Sn 5s": 0.012, "Sn 5p": 0.42}}, "ground_state": {"method": "r²SCAN", "program": "our DFT code", "energy_above_hull_meV_per_atom": 9, "magnetic_order": "none"}, "notes_on_the_results": {"notes": ["Within 1.5 eV of the Fermi level the density of states, per eV and atom and averaged over about 0.1 eV, is highest (0.86) at −1.45 eV. It stays above half of that from −1.73 to −0.83 eV, which reaches beyond those 1.5 eV. Within 1.5 eV of the Fermi level it is lowest (0.17) at +0.85 eV."]}, "run_times": {"this_property": ["Our DFT code, r²SCAN single point with density of states, 2 runs (5 atoms, 8×8×8 k-mesh, 15×15×15 k-mesh for the density of states): 71 to 74 s each on 4 vCPUs (AMD EPYC).", "Of these, the runs added for the analysis of the shells (methods run: r²SCAN) used 4.7 vCPU-minutes.", "Of these, the runs added for the analysis of the Fermi level (methods run: r²SCAN) used 4.9 vCPU-minutes.", "A calculation may also rest on runs that weren't added for it."]}}